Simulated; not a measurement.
{"subject": "Segregation of Hf to the Σ17 (530)[001] symmetric tilt boundary of Mo (bcc)", "series": ["Guests at the Σ17 (530)[001] symmetric tilt boundary of Mo (bcc), in which the guest changes", "Hf at the grain boundaries of Mo (bcc), in which the boundary changes", "Hf at the Σ17 (530)[001] symmetric tilt boundary of bcc metals, in which the host changes"], "method": "Plane-wave PAW r²SCAN, at a cutoff of 450 eV, with no spin–orbit coupling, zero-point energy or entropy. The periodic cell has 144 sites and one guest for every 0.87 nm² of the boundary, 9.5 Å from its images. Its size is fixed, and its second boundary, whose atoms are held, is 13.2 Å away. The learned potential PET-MAD proposed forms at the boundary from 22 starts. r²SCAN relaxed 6 of those forms, mostly the likeliest to be lowest. The perfect crystal, in a cell of 128 sites, was searched likewise. The starts had the guest both on sites and in holes, and an atom that it replaces goes to the perfect crystal. A guest beside a vacancy wasn't tried, and a large one may lie lower there. Relaxations ran to 0.015 eV/Å, looser than the program's default, on 4 k-points with a Gaussian smearing of 0.25 eV. Each energy is a single point on 25 k-points, at a smearing of 0.15 eV, with a search for lower electronic states, extrapolated to no smearing. In those the program solves a few k-points and interpolates to the rest, which isn't its default, and the search's trials take a coarser mesh. The other cells' meshes are about as dense. The other methods are such single points on r²SCAN's lowest structures, scaled to their own volume of Mo: PBEsol (300 eV, lengths × 0.9932) and RPBE (300 eV, lengths × 1.008). Neighbours are an element's atoms up to 1.25 times as far as its nearest. A segregation energy is a form's energy less that of the guest's lowest form in the perfect crystal, so a negative one means that the boundary binds it. Whether the guest would dissolve or precipitate isn't tested.", "known_errors": "In our tests on 14 cases in metals, twice the area moved the lowest segregation energy by 0.04 eV on average (6% of the mean size, and at most 0.20 eV), and the change in the work of separation by 0.05 eV on average (5% of the mean size, and at most 0.39 eV). Harder searches on other potentials found a form over 0.05 eV lower, in the bulk or at the boundary, in none of 40 random cases, and on the faces in 1 of 40.", "lab_check": "This sort missed its lab check, of segregation energies in metals. Differences between guests' enthalpies in one metal were off by 0.43 eV, or 139% of their measured size. The median of three of our higher-energy boundaries stood for a polycrystal. Ours is the lowest site's energy at 0 K, while a measurement is made hot, and averages over many sites.", "clean_boundary": {"method": "r²SCAN", "crystal": "bcc", "sigma": 17, "disorientation_deg": 28.07, "energy_J_m2": 2.053, "excess_volume_A": 0.22, "work_of_separation_J_m2": 4.55, "roomiest_hole_radius_A": 2.0, "roomiest_hole_radius_in_the_bulk_A": 1.76, "repeat_in_coincidence_cells": 1, "found_by": "A search of 2,924 trials on interatomic potentials, ranked by the learned PET-MAD, varied the grains' slide, the boundary's number of atoms and its repeat, at the crystal's composition. r²SCAN relaxed the lowest candidates, and this is the lowest of those that ended soundly, or the simplest that ties with it."}, "in_the_perfect_crystal": [{"form": "in place of Mo", "r²SCAN": {"site_without_the_guest": {"neighbours": "14 Mo at a mean 2.91 Å", "Voronoi_volume_A3": 15.6}, "guest_to_neighbours_A": {"Mo": [2.78, 2.78, 2.78, 2.78, 2.78, 2.78, 2.78, 2.78, 3.16, 3.16, 3.16, 3.16, 3.16, 3.16]}, "guest_Voronoi_volume_A3": 16.3, "largest_move_of_the_host_A": 0.05, "guest_Bader_charge_e": 1.18}}], "at_the_boundary": [{"form": "in place of Mo, 0.7 Å from the plane (the roomiest site)", "such_places_per_nm2": 6.91, "r²SCAN": {"site_without_the_guest": {"neighbours": "13 Mo at a mean 2.99 Å", "Voronoi_volume_A3": 17.6}, "guest_to_neighbours_A": {"Mo": [2.75, 2.81, 2.81, 2.88, 2.9, 2.91, 3.15, 3.17, 3.18, 3.19, 3.21, 3.28, 3.37, 3.41]}, "guest_Voronoi_volume_A3": 18.7, "largest_move_of_the_host_A": 0.12, "guest_Bader_charge_e": 1.27, "segregation_energy_eV": -0.52}}, {"form": "in place of Mo, 1.9 Å from the plane", "such_places_per_nm2": 6.91, "r²SCAN": {"site_without_the_guest": {"neighbours": "14 Mo at a mean 2.96 Å", "Voronoi_volume_A3": 16.7}, "guest_off_that_site_A": 0.37, "guest_to_neighbours_A": {"Mo": [2.72, 2.78, 2.87, 2.88, 2.9, 2.91, 3.01, 3.11, 3.13, 3.19, 3.22, 3.24, 3.39]}, "guest_Voronoi_volume_A3": 18.5, "largest_move_of_the_host_A": 0.32, "guest_Bader_charge_e": 1.26, "segregation_energy_eV": -0.29}}, {"form": "in place of Mo, 3.0 Å from the plane", "such_places_per_nm2": 6.91, "r²SCAN": {"site_without_the_guest": {"neighbours": "14 Mo at a mean 2.93 Å", "Voronoi_volume_A3": 16.2}, "guest_to_neighbours_A": {"Mo": [2.74, 2.79, 2.79, 2.83, 2.85, 2.9, 2.91, 3.03, 3.04, 3.11, 3.16, 3.16, 3.24, 3.25]}, "guest_Voronoi_volume_A3": 17.4, "largest_move_of_the_host_A": 0.3, "guest_Bader_charge_e": 1.23, "segregation_energy_eV": -0.18}}, {"form": "in place of Mo, 3.6 Å from the plane", "such_places_per_nm2": 6.91, "r²SCAN": {"site_without_the_guest": {"neighbours": "13 Mo at a mean 2.88 Å", "Voronoi_volume_A3": 15.5}, "guest_to_neighbours_A": {"Mo": [2.64, 2.73, 2.76, 2.78, 2.78, 2.79, 2.8, 2.81, 3.13, 3.15, 3.15, 3.15, 3.21]}, "guest_Voronoi_volume_A3": 16.2, "largest_move_of_the_host_A": 0.08, "guest_Bader_charge_e": 1.14, "segregation_energy_eV": 0.25}}, {"form": "in place of Mo, 2.6 Å from the plane", "such_places_per_nm2": 6.91, "r²SCAN": {"site_without_the_guest": {"neighbours": "12 Mo at a mean 2.85 Å", "Voronoi_volume_A3": 15.5}, "guest_to_neighbours_A": {"Mo": [2.59, 2.71, 2.72, 2.79, 2.79, 2.8, 2.82, 2.88, 3.13, 3.15, 3.15, 3.15]}, "guest_Voronoi_volume_A3": 16.4, "largest_move_of_the_host_A": 0.1, "guest_Bader_charge_e": 1.1, "segregation_energy_eV": 0.26}}, {"form": "in place of Mo, 1.6 Å from the plane (the tightest site)", "such_places_per_nm2": 6.91, "r²SCAN": {"site_without_the_guest": {"neighbours": "8 Mo at a mean 2.71 Å", "Voronoi_volume_A3": 15.4}, "guest_to_neighbours_A": {"Mo": [2.54, 2.67, 2.74, 2.76, 2.79, 2.8, 2.9, 3.05, 3.09, 3.12, 3.15, 3.16]}, "guest_Voronoi_volume_A3": 16.4, "largest_move_of_the_host_A": 0.23, "guest_Bader_charge_e": 1.07, "segregation_energy_eV": 0.45}}], "lowest_form": {"segregation_energy_eV": {"r²SCAN": -0.52, "PBEsol": -0.46, "RPBE": -0.5}, "agreement": "The methods agree on the sign. In r²SCAN, PBEsol and RPBE the boundary binds the guest. They span 0.06 eV, or 12% of the largest."}, "cohesion": {"method": "The cell is parted at the weakest cut that was found for the clean boundary (others may be as weak) by 13 Å of vacuum, with a dipole correction, and relaxed. The change in the work of separation is the guest's energy on the faces less that in its lowest form at the boundary (Rice and Wang's measure), so a positive one strengthens it and a negative one embrittles it. This is ideal brittle parting, with no plasticity, and it matters only as far as the guest gathers there. r²SCAN relaxed 4 of the potential's forms on the faces.", "lab_check": "This sort passed its lab check, of the sign of a guest's effect on cohesion in metals. Most of those measurements are loose, and the size of the change is unchecked.", "with_the_guest_in_its_lowest_form_on_or_just_under_either_face": {"form": "in place of Mo, 0.2 Å beyond the outermost plane of a face", "r²SCAN": {"site_without_the_guest": {"neighbours": "7 Mo at a mean 2.79 Å"}, "guest_off_that_site_A": 0.34, "guest_to_neighbours_A": {"Mo": [2.75, 2.75, 2.83, 2.83, 3.14, 3.14, 3.15, 3.18]}, "largest_move_of_the_host_A": 0.08, "guest_Bader_charge_e": 0.94, "change_in_work_function_eV": -0.16, "segregation_energy_eV": -0.81}, "change_in_work_of_separation_eV_per_guest": {"r²SCAN": -0.3, "PBEsol": -0.41, "RPBE": -0.29}, "at_this_coverage": {"r²SCAN": {"J_m2": -0.06, "percent_of_the_clean_work": -1.2}}, "agreement": "The methods agree on the sign. In r²SCAN, PBEsol and RPBE it lowers the work of separation of the boundary. They span 0.12 eV, or 29% of the largest."}, "with_the_guest_left_where_that_cut_finds_it": {"form": "in place of Mo, 0.2 Å beneath the outermost plane of a face", "r²SCAN": {"site_without_the_guest": {"neighbours": "10 Mo at a mean 2.84 Å"}, "guest_to_neighbours_A": {"Mo": [2.8, 2.81, 2.83, 2.84, 2.89, 2.89, 3.17, 3.17, 3.2, 3.25]}, "largest_move_of_the_host_A": 0.27, "guest_Bader_charge_e": 1.06, "change_in_work_function_eV": -0.08, "segregation_energy_eV": -0.52}, "change_in_work_of_separation_eV_per_guest": {"r²SCAN": -0.01, "PBEsol": -0.08, "RPBE": -0.02}, "at_this_coverage": {"r²SCAN": {"J_m2": 0.0, "percent_of_the_clean_work": 0.0}}, "agreement": "In PBEsol it lowers the work of this parting, which isn't the easiest. In r²SCAN and RPBE the value is within 0.05 eV of zero. They span 0.07 eV, or 88% of the largest."}}, "structure": {"about": "The lowest form at the boundary, relaxed in r²SCAN, in Å, from the guest outwards. The boundary is normal to z.", "cell": [[9.452, 0.0, 0.0], [4.726, 9.186, 0.0], [0.0, 0.0, 26.369]], "atoms": "Hf 0.00 0.00 0.00; Mo 1.12 -2.25 -1.11; Mo 1.51 2.37 0.04; Mo -0.92 -2.42 1.09; Mo -1.28 0.31 2.56; Mo -1.68 2.36 0.03; Mo 1.32 0.55 -2.53; Mo 3.15 0.09 -0.07; Mo -2.07 -2.15 -1.05; Mo -1.86 0.55 -2.51; Mo 1.92 0.32 2.53; Mo -3.20 0.11 -0.14; Mo 0.28 2.45 2.16; Mo 2.25 -2.28 1.06; Mo -0.26 2.72 -2.04; Mo -0.37 -1.58 -3.11; Mo 0.49 -1.83 3.12; Mo -2.87 2.43 2.16; Mo 2.88 2.72 -2.05; Mo 2.79 -1.58 -3.12; Mo -2.66 -1.85 3.15; Mo -0.47 -4.32 -1.41; Mo 0.76 -4.53 1.20; Mo 3.45 2.45 2.16; Mo -4.03 -2.28 1.07; Mo 0.40 0.83 4.74; Mo -0.34 1.10 -4.70; Mo -3.51 -1.58 -3.11; Mo -4.40 0.30 2.50; Mo 4.45 0.54 -2.50; Mo 3.64 -1.85 3.13; Mo 4.65 2.28 0.02; Mo -2.43 -4.51 1.24; Mo -1.18 3.04 4.21; Mo 1.21 -3.79 -3.66; Mo 1.24 3.27 -4.17; Mo 1.23 -1.06 -5.26; Mo -2.74 0.82 4.73; Mo -1.09 -4.05 3.62; Mo 1.98 3.03 4.20; Mo -1.14 -1.33 5.26; Mo 2.81 1.09 -4.70; Mo -1.94 -3.78 -3.63; Mo -1.91 3.26 -4.17; Mo -1.92 -1.06 -5.25; Mo -5.21 -2.15 -1.06; Mo 2.00 -1.32 5.25; Mo 2.06 -4.03 3.59; Mo -3.61 -4.29 -1.41; Mo -3.49 1.10 -4.70; Mo 3.56 0.82 4.73; Mo -0.35 -3.22 -5.78; Mo 0.44 -3.48 5.79; Mo -4.24 -4.03 3.59; Mo 4.38 3.26 -4.17; Mo -4.30 -1.32 5.26; Mo 6.03 2.74 -2.05; Mo -1.15 1.38 6.87; Mo 1.23 1.64 -6.86; Mo 2.80 -3.22 -5.78; Mo -5.56 -4.49 1.20; Mo 0.43 3.55 6.34; Mo 2.00 1.38 6.87; Mo 5.13 3.02 4.20; Mo -2.71 -3.49 5.80; Mo -1.92 1.64 -6.85; Mo -5.09 -3.78 -3.63; Mo -5.07 -1.06 -5.25; Mo -0.34 3.81 -6.33; Mo -0.35 -0.51 -7.41; Mo 0.44 -0.78 7.42; Mo -3.50 -3.22 -5.78; Mo -2.72 3.55 6.34; Mo 2.81 3.80 -6.33; Mo 2.80 -0.51 -7.41; Mo -2.72 -0.78 7.42; Mo 3.58 3.54 6.35; Mo -6.76 -4.30 -1.41; Mo -3.50 -0.51 -7.41; Mo 3.58 -0.78 7.42; Mo 4.38 1.64 -6.86; Mo 1.22 -2.67 -7.95; Mo -1.14 -2.95 7.95; Mo -1.93 -2.67 -7.95; Mo 5.15 1.38 6.87; Mo 2.01 -2.95 7.95; Mo -5.87 -3.48 5.79; Mo 0.43 1.92 9.04; Mo -0.32 2.16 -9.00; Mo 5.96 3.80 -6.34; Mo -4.29 -2.95 7.95; Mo -1.15 4.09 8.50; Mo 1.25 4.37 -8.47; Mo -1.12 -0.22 9.56; Mo -2.72 1.92 9.04; Mo 2.00 4.09 8.50; Mo 1.16 0.05 -9.60; Mo 2.83 2.17 -9.00; Mo -1.90 4.37 -8.47; Mo 2.03 -0.22 9.56; Mo -5.08 -2.67 -7.95; Mo -1.99 0.05 -9.60; Mo -3.47 2.16 -9.00; Mo 3.58 1.92 9.04; Mo -0.42 -2.15 -10.06; Mo 0.46 -2.42 10.09; Mo -4.27 -0.22 9.56; Mo 4.40 4.37 -8.47; Mo 4.31 0.05 -9.61; Mo 2.73 -2.15 -10.06; Mo -2.69 -2.42 10.09; Mo 5.15 4.09 8.50; Mo -3.57 -2.15 -10.06; Mo 1.37 2.75 -11.03; Mo -1.21 2.45 11.15; Mo -1.78 2.75 -11.03; Mo 1.94 2.44 11.15; Mo 1.33 -4.30 -10.69; Mo -1.82 -4.30 -10.69; Mo -1.20 -4.55 10.69; Mo 1.95 -4.54 10.69; Mo 0.54 0.29 11.78; Mo -5.84 -2.42 10.09; Mo -0.66 0.51 -11.99; Mo -2.61 0.29 11.78; Mo 4.52 2.75 -11.03; Mo 2.49 0.51 -11.99; Mo 0.96 -1.69 -12.12; Mo -0.99 -1.85 12.12; Mo 3.69 0.29 11.78; Mo -4.35 -4.54 10.69; Mo -2.19 -1.69 -12.12; Mo 2.16 -1.85 12.12; Mo 5.09 2.45 11.15; Mo -4.97 -4.30 -10.69; Mo -3.81 0.51 -11.99; Mo -4.14 -1.85 12.12; Mo -5.34 -1.69 -12.12; Mo 0.18 2.90 -13.16; Mo 0.13 -4.08 13.08; Mo -2.98 2.90 -13.16; Mo 3.33 2.90 -13.16; Mo -3.02 -4.08 13.08; Mo -6.17 -4.08 13.08"}, "run_times": ["relaxations with the learned potential PET-MAD, which propose the guest's sites, 3 runs (128 to 144 atoms): 101 to 219 s each on 16 vCPUs (AMD EPYC).", "r²SCAN relaxation, 12 runs (128 to 144 atoms): 177 to 1,056 s each on 8 vCPUs (AMD EPYC, Intel Xeon).", "r²SCAN single point, with a search for lower electronic states, in the DFT code, 8 runs (128 to 144 atoms): 340 to 1,663 s each on 16 vCPUs (AMD EPYC, AMD EPYC 9755, Intel Xeon).", "r²SCAN single point, with a search for lower electronic states, in the DFT code, 4 runs (128 to 144 atoms): 34 to 111 s each on one H100.", "PBEsol stresses of the perfect crystal, for its lattice, in the DFT code (1 atoms): 5 s on 16 vCPUs (AMD EPYC).", "PBEsol single point, with a search for lower electronic states, in the DFT code, 3 runs (128 to 144 atoms): 22 to 39 s each on one H100.", "PBEsol single point, with a search for lower electronic states, in the DFT code, 2 runs (128 to 144 atoms): 144 to 595 s each on 16 vCPUs (AMD EPYC, Intel Xeon).", "RPBE stresses of the perfect crystal, for its lattice, in the DFT code (1 atoms): 4 s on 16 vCPUs (AMD EPYC).", "RPBE single point, with a search for lower electronic states, in the DFT code, 3 runs (128 to 144 atoms): 16 to 38 s each on one H100.", "RPBE single point, with a search for lower electronic states, in the DFT code, 2 runs (128 to 144 atoms): 100 to 601 s each on 16 vCPUs (AMD EPYC).", "PBEsol single point, with a search for lower electronic states, in the DFT code, 2 runs (144 atoms): 24 to 26 s each on one H200.", "RPBE single point, with a search for lower electronic states, in the DFT code, 2 runs (144 atoms): 29 to 32 s each on one H200.", "r²SCAN relaxation, in which at least one calculation stopped for want of memory: 581 s on 8 vCPUs (AMD EPYC).", "r²SCAN relaxation (144 atoms): 20 s on one H200.", "r²SCAN relaxation, 5 runs (144 atoms): 326 to 890 s each on 16 vCPUs (AMD EPYC, Intel Xeon).", "r²SCAN single point, with a search for lower electronic states, in the DFT code (144 atoms): 78 s on one H200."]}